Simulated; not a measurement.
{"property": "segregation of a dopant, solute or vacancy to a planar fault", "host": "ZnSe", "host_structure": "zinc-blende", "fault": "coherent twin boundary on (1 1 1)", "guest": "interstitial H, at a charge of +1", "series": ["Interstitials at the coherent twin boundary on (1 1 1) in zinc-blende ZnSe"], "definition": "A segregation energy is that of the cell with the guest at a site, less that with it at the reference, 6.7 Å from the fault's middle. A negative one means that the fault binds the guest. The twin is a rotated one, which keeps the crystal's polarity. The cell has a uniform background of opposite charge, and no free carriers. The record is for this charge alone, which needn't be the stable one. The fault is polar: in r²SCAN an electron's potential energy steps by +0.006 eV across it, as the height rises towards the cation face. So a positive guest lies 0.006 eV higher anywhere below the fault, until free carriers screen the step. Its energies are shifted to count from the crystal on the other side, with the repeated cell's own field taken out. Every method takes r²SCAN's step, so they agree more than they otherwise would.", "method": "r²SCAN, with plane waves and PAW, in a fixed periodic cell of 240 sites, in which the faults lie 16 Å apart and the guest 13.9 Å from its images. The learned potential PET-MAD, which knows no charge, relaxed 29 starts, in the empty spheres and bonds near the fault and far from it. r²SCAN relaxed every atom from 15 starts, among them the potential's lowest forms, shaken and without symmetry. The plane waves faded out smoothly about a cutoff of 510 eV, with Gaussian smearing of 0.01 eV, and energies are taken to zero width. The k-mesh was 2×2×1, shifted off Γ. The DFT code's search for lower electronic states ran on each final structure, and included magnetic ones. HSE06 and PBEsol repeated the main sites as single points on r²SCAN's structures, at 480 and 480 eV. The structures were scaled by 0.994 for PBEsol, which brings the pure host to that functional's own volume. There is no spin–orbit coupling, and no vibration or temperature. Neighbours are listed out to 2.99 Å, or to 1.22 times the nearest one's distance if that is more.", "known_errors": "No segregation energy has been checked against a measurement. Wider or longer cells moved ten guests' energies by 0.003 eV (3%) on average, and at most by 0.019. A search with about three times the starts, and harder shakes, changed one of 32 cases drawn at random by over 0.01 eV: an interstitial H, by 0.08. None of those guests had a lone pair.", "segregation_energy_on_the_lowest_site_found_in_the_fault's_own_layers_eV": {"r2SCAN": -0.015, "HSE06": -0.01, "PBEsol": -0.017}, "agreement": "A method is within 0.01 of zero, so the sign is unsure. They span 0.007, or 50% of their mean size.", "lowest_site_near_the_fault": {"height_ang": 3.39, "segregation_energy_eV": {"r2SCAN": -0.033, "HSE06": -0.047, "PBEsol": -0.032}}, "sites": [{"height_ang": 0.14, "segregation_energy_eV": {"r2SCAN": -0.015, "HSE06": -0.01, "PBEsol": -0.017}, "r2SCAN": {"neighbours_ang": "1 Se at 1.474, 1 Zn at 2.101", "bader_charge_e": -0.11, "gap_on_a_mesh_that_misses_the_band_edges_eV": 2.32}}, {"height_ang": 0.58, "segregation_energy_eV": {"r2SCAN": 0.16}, "r2SCAN": {"neighbours_ang": "1 Se at 1.470, 1 Zn at 2.635, 2 Zn at 2.690, 2 Se at 2.835", "bader_charge_e": -0.04, "gap_on_a_mesh_that_misses_the_band_edges_eV": 2.33}}, {"height_ang": 1.55, "segregation_energy_eV": {"r2SCAN": 0.015}, "r2SCAN": {"neighbours_ang": "1 Se at 1.472, 1 Zn at 2.101", "bader_charge_e": -0.11, "gap_on_a_mesh_that_misses_the_band_edges_eV": 2.31}}, {"height_ang": -1.71, "segregation_energy_eV": {"r2SCAN": 0.007}, "r2SCAN": {"neighbours_ang": "1 Se at 1.473, 1 Zn at 2.101", "bader_charge_e": -0.11, "gap_on_a_mesh_that_misses_the_band_edges_eV": 2.32}}, {"height_ang": -2.64, "segregation_energy_eV": {"r2SCAN": 0.204}, "r2SCAN": {"neighbours_ang": "1 Se at 1.470, 1 Zn at 2.641, 2 Zn at 2.656, 1 Se at 2.814, 2 Se at 2.835", "bader_charge_e": -0.03, "gap_on_a_mesh_that_misses_the_band_edges_eV": 2.35}}, {"height_ang": -3.15, "segregation_energy_eV": {"r2SCAN": 0.017}, "r2SCAN": {"neighbours_ang": "1 Se at 1.473, 1 Zn at 2.092", "bader_charge_e": -0.11, "gap_on_a_mesh_that_misses_the_band_edges_eV": 2.31}}, {"height_ang": 3.39, "segregation_energy_eV": {"r2SCAN": -0.033, "HSE06": -0.047, "PBEsol": -0.032}, "r2SCAN": {"neighbours_ang": "1 Se at 1.471, 1 Zn at 2.188", "bader_charge_e": -0.1, "gap_on_a_mesh_that_misses_the_band_edges_eV": 2.35}}, {"height_ang": 4.85, "segregation_energy_eV": {"r2SCAN": 0.009}, "r2SCAN": {"neighbours_ang": "1 Se at 1.473, 1 Zn at 2.092", "bader_charge_e": -0.11, "gap_on_a_mesh_that_misses_the_band_edges_eV": 2.32}}, {"height_ang": -5.94, "segregation_energy_eV": {"r2SCAN": 0.213}, "r2SCAN": {"neighbours_ang": "1 Se at 1.470, 1 Zn at 2.621, 2 Zn at 2.663, 1 Se at 2.795, 2 Se at 2.846", "bader_charge_e": -0.03, "gap_on_a_mesh_that_misses_the_band_edges_eV": 2.35}}, {"height_ang": 6.69, "role": "the reference", "stands_at_eV": 0.0, "r2SCAN": {"neighbours_ang": "1 Se at 1.473, 1 Zn at 2.100", "bader_charge_e": -0.11, "gap_on_a_mesh_that_misses_the_band_edges_eV": 2.32}}], "clean_fault_r2SCAN": {"energy_mJ_per_m2": 9.2, "expansion_along_the_normal_ang": 0.012, "volume_for_each_site_ang3": 22.76}, "perfect_crystal_r2SCAN": {"space_group": "F-43m (216)", "unstrained_cell_to_which_the_indices_refer": {"a_ang": 5.667, "b_ang": 5.667, "c_ang": 5.667, "alpha": 90.0, "beta": 90.0, "gamma": 90.0}, "bulk_modulus_at_fixed_shape_and_sites_GPa": 65, "unstrained_gap_eV": 1.88}, "structures_r2SCAN": {"about": "The atoms are those nearest the guest, in Å from it, with z along the fault's normal.", "cell_ang": [[12.021, -6.94, 0.0], [0.0, 13.88, 0.0], [0.0, 0.0, 32.739]], "at_a_height_of_0.14_ang": ["H 0.000 0.000 0.000", "Se -0.001 -0.001 1.474", "Zn 0.000 -0.001 -2.101", "Zn 2.142 1.236 1.999", "Zn -0.001 -2.474 1.998", "Zn -2.143 1.236 1.999", "Se 2.053 1.185 -2.235", "Se -0.001 -2.372 -2.235", "Se -2.054 1.185 -2.235", "Se 2.003 3.482 1.086", "Se 4.018 -0.007 1.086", "Se -2.005 3.483 1.086", "Se -2.015 -3.478 1.086", "Se 2.014 -3.478 1.086", "Se -4.019 -0.007 1.086", "Zn 1.994 3.509 -1.373", "Zn 4.036 -0.028 -1.373", "Zn -1.994 3.509 -1.373", "Zn -2.043 -3.482 -1.374", "Zn 2.042 -3.482 -1.373", "Zn -4.037 -0.028 -1.374"], "at_the_reference": ["H 0.000 0.000 0.000", "Se 0.001 0.000 1.473", "Zn 0.000 0.001 -2.100", "Zn 0.001 -2.473 1.999", "Zn -2.141 1.237 1.999", "Zn 2.143 1.237 1.999", "Se -2.053 -1.185 -2.226", "Se 2.054 -1.185 -2.226", "Se 0.000 2.372 -2.226", "Se -2.012 -3.476 1.083", "Se -4.017 -0.004 1.083", "Se 2.005 3.482 1.083", "Se 4.018 -0.004 1.083", "Se 2.013 -3.476 1.083", "Se -2.004 3.482 1.083", "Zn 4.035 0.037 -1.371", "Zn -1.986 -3.511 -1.371", "Zn 1.987 -3.512 -1.371", "Zn -4.035 0.036 -1.371", "Zn 2.048 3.477 -1.371", "Zn -2.048 3.477 -1.371"]}, "run_times": ["r²SCAN relaxation of the perfect crystal, in the DFT code (2 atoms): 9 s on 8 vCPUs (AMD EPYC).", "r²SCAN relaxation of a fault, with single points of it and of the perfect crystal, in the DFT code, 2 runs (20 to 44 atoms): 309 to 900 s each on 16 vCPUs (Intel Xeon).", "a search of a guest's sites and forms on the learned potential PET-MAD (240 atoms): 176 s on 16 vCPUs (Intel Xeon).", "r²SCAN runs of the wide cell without a guest, in the DFT code, 2 runs (240 atoms): 242 to 770 s each on 16 vCPUs (Intel Xeon).", "r²SCAN relaxation and single point of a guest at one site, in the DFT code, 14 runs (241 atoms): 1,588 to 5,092 s each on 16 vCPUs (AMD EPYC, Intel Xeon).", "r²SCAN relaxation and single point of a guest at one site, in the DFT code (241 atoms): 646 s on 32 vCPUs (Intel Xeon).", "HSE06 single points on r²SCAN's structures, in the DFT code (241 atoms): 191 s on one H100.", "PBEsol search for the perfect crystal's volume, in the DFT code (2 atoms): 4 s on 8 vCPUs (AMD EPYC).", "PBEsol single points on r²SCAN's structures, in the DFT code, 3 runs (241 atoms): 18 s each on one H100."]}